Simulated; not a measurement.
{"formula": "Zr4Pd3Pt", "space_group": "Pm", "property": "Bader charges", "method": {"name": "r²SCAN, with Bader's analysis of the density", "program": "our DFT code", "known_error": "In our tests on over 100 crystals, our DFT code's and VASP's mean charges of an element differed by 0.01 e in the median, and by about 0.3 e at most, in perchlorates, where our DFT code's match a calculation with all the electrons."}, "notes": ["Sites are numbered by element in the order of the structure's list, and are given only where an element's atoms differ by 0.05 e or more.", "A Bader charge is not an oxidation state: in a salt it's usually smaller, and in an alloy it also counts how the atoms share the space.", "Our own script averages the atoms' charges, and gives any maximum of the density on a bond between two like atoms of a non-metal or metalloid to those atoms.", "Electrons between the atoms, as in an electride, count as an atom's unless the density has a maximum there.", "The values leave out spin–orbit coupling."], "values": {"mean_charges_e": {"Zr": 1.65, "Pd": -1.53, "Pt": -2.0}, "charges_of_unlike_sites_e": {"Pd1": -1.48, "Pd2": -1.59, "Pd3": -1.53}, "mean_basin_volumes_Å3": {"Zr": 14.4, "Pd": 22.9, "Pt": 25.7}}, "structure": {"cell": {"a": 5.418, "b": 4.41, "c": 6.372, "beta": 90.04}, "sites": [["Zr", "1a", 0, 0, 0], ["Zr", "1a", 0.2038, 0, 0.495], ["Zr", "1b", 0.4921, 0.5, 0.8538], ["Zr", "1b", 0.7087, 0.5, 0.3535], ["Pd", "1a", 0.5141, 0, 0.1289], ["Pd", "1a", 0.6928, 0, 0.634], ["Pd", "1b", 0.0029, 0.5, 0.723], ["Pt", "1b", 0.1959, 0.5, 0.2209]], "relaxed_in": "r²SCAN", "starting_structure": "a guess, made by putting other elements into another crystal's structure, and relaxing or resizing it with learned potentials"}, "ground_state": {"method": "r²SCAN", "program": "our DFT code", "energy_above_hull_meV_per_atom": 6, "magnetic_order": "none"}, "run_times": {"this_property": ["Our DFT code, r²SCAN single point with Bader charges (8 atoms, 560 k-points): 18 s on 16 vCPUs (AMD EPYC)."]}}